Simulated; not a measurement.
{"property": "segregation of a dopant, solute or vacancy to a planar fault", "host": "AlN", "host_structure": "wurtzite", "fault": "inversion domain boundary of the type IDB* on (1 0 -1 0)", "guest": "As on a site of Al, neutral", "series": ["Guests on sites of Al at the inversion domain boundary of the type IDB* on (1 0 -1 0) in wurtzite AlN"], "definition": "A segregation energy is that of the cell with the guest at a site, less that with it at the reference, 9.0 Å from the fault's middle. A negative one means that the fault binds the guest. The two elements change places across the boundary, and one side is shifted by c/2, so that as built no like atoms bond. The record is for this charge alone, which needn't be the stable one.", "method": "r²SCAN, with plane waves and PAW, in a fixed periodic cell of 840 sites, in which the faults lie 19 Å apart and the guest 14.9 Å from its images. The learned potential PET-MAD, which knows no charge, relaxed 24 starts, with the guest or its neighbours pushed off each site. r²SCAN relaxed every atom, from each ideal site, and from six pushes of the guest or a neighbour, shaken and without symmetry. The plane waves faded out smoothly about a cutoff of 510 eV, with Gaussian smearing of 0.01 eV, and energies are taken to zero width. The k-mesh was 2×2×1, shifted off Γ. The DFT code's search for lower electronic states ran on each final structure, and included magnetic ones. HSE06 and PBEsol repeated the main sites as single points on r²SCAN's structures, at 480 and 480 eV. The structures were scaled by 1.002 for PBEsol, which brings the pure host to that functional's own volume. There is no spin–orbit coupling, and no vibration or temperature. Neighbours are listed out to 2.30 Å, or to 1.22 times the nearest one's distance if that is more. Each site was also relaxed with each of its four neighbours pushed away in turn.", "known_errors": "No segregation energy has been checked against a measurement. Wider or longer cells moved ten guests' energies by 0.003 eV (3%) on average, and at most by 0.019. A search with about three times the starts, and harder shakes, changed one of 32 cases drawn at random by over 0.01 eV: an interstitial H, by 0.08. None of those guests had a lone pair.", "doubts": ["Some of these results are doubtful; see the notes after them."], "segregation_energy_on_the_site_nearest_the_fault's_middle_eV": {"r2SCAN": -0.173, "HSE06": -0.185, "PBEsol": -0.217}, "agreement": "The methods agree on the sign. They span 0.044, or 23% of their mean size.", "sites": [{"height_ang": -0.94, "segregation_energy_eV": {"r2SCAN": -0.173, "HSE06": -0.185, "PBEsol": -0.217}, "r2SCAN": {"without_the_guest": {"neighbours_ang": "2 N at 1.874, 1 N at 1.883, 1 N at 1.921", "bader_charge_e": 2.5}, "neighbours_ang": "2 N at 1.910, 1 N at 1.947", "move_off_the_site_ang": 0.23, "bader_charge_e": 1.27, "gap_on_a_mesh_that_misses_the_band_edges_eV": 3.15}}, {"height_ang": -1.8, "segregation_energy_eV": {"r2SCAN": 0.113, "HSE06": 0.096, "PBEsol": 0.089}, "r2SCAN": {"without_the_guest": {"neighbours_ang": "2 N at 1.871, 1 N at 1.890, 1 N at 1.896", "bader_charge_e": 2.51}, "neighbours_ang": "2 N at 1.907, 1 N at 1.945", "move_off_the_site_ang": 0.04, "bader_charge_e": 1.35, "gap_on_a_mesh_that_misses_the_band_edges_eV": 3.24}}, {"height_ang": -3.61, "segregation_energy_eV": {"r2SCAN": 0.037}, "r2SCAN": {"without_the_guest": {"neighbours_ang": "2 N at 1.887, 2 N at 1.895", "bader_charge_e": 2.5}, "neighbours_ang": "2 N at 1.930, 1 N at 1.945", "move_off_the_site_ang": 0.02, "bader_charge_e": 1.32, "gap_on_a_mesh_that_misses_the_band_edges_eV": 3.15}}, {"height_ang": -4.5, "segregation_energy_eV": {"r2SCAN": -0.021}, "r2SCAN": {"without_the_guest": {"neighbours_ang": "3 N at 1.888, 1 N at 1.901", "bader_charge_e": 2.5}, "neighbours_ang": "2 N at 1.930, 1 N at 1.935", "move_off_the_site_ang": 0.02, "bader_charge_e": 1.31, "gap_on_a_mesh_that_misses_the_band_edges_eV": 3.23}}, {"height_ang": -7.19, "segregation_energy_eV": {"r2SCAN": -0.003}, "r2SCAN": {"without_the_guest": {"neighbours_ang": "3 N at 1.888, 1 N at 1.900", "bader_charge_e": 2.5}, "neighbours_ang": "3 N at 1.932", "move_off_the_site_ang": 0.02, "bader_charge_e": 1.31, "gap_on_a_mesh_that_misses_the_band_edges_eV": 3.22}}, {"height_ang": 8.98, "role": "the reference", "stands_at_eV": 0.0, "r2SCAN": {"without_the_guest": {"neighbours_ang": "3 N at 1.888, 1 N at 1.900", "bader_charge_e": 2.5}, "neighbours_ang": "3 N at 1.933", "move_off_the_site_ang": 0.02, "bader_charge_e": 1.31, "gap_on_a_mesh_that_misses_the_band_edges_eV": 3.22}}], "relaxation_volume_at_the_reference_from_the_cell's_pressure_r2SCAN_ang3": 7.1, "clean_fault_r2SCAN": {"energy_mJ_per_m2": 245, "expansion_along_the_normal_ang": 0.029, "volume_for_each_site_ang3": 10.42}, "perfect_crystal_r2SCAN": {"space_group": "P6_3mc (186)", "unstrained_cell_to_which_the_indices_refer": {"a_ang": 3.107, "b_ang": 3.107, "c_ang": 4.979, "alpha": 90.0, "beta": 90.0, "gamma": 120.0}, "bulk_modulus_at_fixed_shape_and_sites_GPa": 211, "unstrained_gap_eV": 4.91}, "structures_r2SCAN": {"about": "The atoms are those nearest the guest, in Å from it, with z along the fault's normal.", "cell_ang": [[0.0, 14.937, 0.0], [-15.536, 0.0, 0.0], [0.0, 0.0, 37.73]], "at_a_height_of_-0.94_ang": ["As 0.000 0.000 0.000", "N -1.589 0.826 -0.665", "N 1.589 0.826 -0.665", "N 0.000 0.113 1.944", "N 0.000 -2.623 0.391", "Al 0.000 -1.889 2.070", "Al -1.558 0.090 -2.467", "Al 1.559 0.090 -2.467", "Al -1.555 -2.525 -0.631", "Al 1.555 -2.525 -0.631", "Al -3.120 0.106 0.212", "Al 3.121 0.106 0.212", "Al -1.560 2.702 -0.656", "Al 1.561 2.701 -0.656", "N 0.000 3.232 0.201", "N -1.545 -1.807 -2.410", "Al -1.556 0.766 2.907", "N 1.545 -1.807 -2.410", "Al 1.556 0.766 2.907", "N 0.000 0.694 -3.334"], "at_the_reference": ["As 0.000 0.000 0.000", "N 0.000 -0.727 -1.791", "N 1.551 -0.727 0.895", "N -1.551 -0.727 0.895", "N 0.000 2.681 -0.001", "Al 1.560 -0.025 -2.690", "Al 1.549 -0.025 2.696", "Al 3.110 -0.025 -0.007", "Al -1.561 -0.025 -2.690", "Al -3.110 -0.025 -0.007", "Al -1.550 -0.025 2.696", "N 0.000 -3.178 -0.001", "Al 1.577 2.607 0.910", "Al 1.554 -2.625 0.897", "Al -1.578 2.607 0.910", "Al -1.554 -2.625 0.897", "Al 0.000 2.607 -1.823", "Al 0.000 -2.625 -1.796"]}, "notes_on_the_results": {"doubts": ["The guest or a neighbour lies off its site at the reference, and that form feels its images."]}, "run_times": ["r²SCAN relaxation of the perfect crystal, in the DFT code (4 atoms): 10 s on 8 vCPUs (AMD EPYC).", "a search of a boundary's structures on the learned potential PET-MAD (56 atoms): 50 s on 16 vCPUs (AMD EPYC).", "r²SCAN relaxation of a fault, with single points of it and of the perfect crystal, in the DFT code (56 atoms): 285 s on 16 vCPUs (AMD EPYC).", "a search of a guest's sites and forms on the learned potential PET-MAD (840 atoms): 502 s on 32 vCPUs (AMD EPYC).", "r²SCAN runs of the wide cell without a guest, in the DFT code, 2 runs (840 atoms): 13 to 32 s each on one H100.", "r²SCAN relaxation and single point of a guest at one site, in the DFT code, 66 runs (840 atoms): 60 to 148 s each on one H100.", "HSE06 single points on r²SCAN's structures, in the DFT code (840 atoms): 444 s on one H100.", "PBEsol search for the perfect crystal's volume, in the DFT code (4 atoms): 4 s on 8 vCPUs (AMD EPYC).", "PBEsol single points on r²SCAN's structures, in the DFT code, 3 runs (840 atoms): 22 to 33 s each on one H100."]}